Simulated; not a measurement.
{"series": "Adsorption of the methylsilanes on bare amorphous InGaZnO₄", "what_changes": "the number of methyl groups", "about": "These values are gathered from the members' own records, and the series may have further members that aren't given here. A pair of members is compared in the methods that have both. The methods disagree on it if two put it in opposite orders, each by more than any stated margin, and it's otherwise too close to tell if one is within that margin. Signs are counted likewise. A percentage is null where the mean size is within the margin. Agreement between methods doesn't show that they're right.", "quantities": [{"quantity": "adsorption energy, in eV", "methods_and_checks": ["Plane-wave PAW DFT, with one adsorbate in a periodic slab's cell. A learned potential proposed the poses, r²SCAN+rVV10 relaxed the best, and the other functionals took its lowest structure, which they relaxed again on metals and left as it was elsewhere, so another form may be lower in them. Each value is for the lowest structure found in which the adsorbate stays whole, counted from the clean slab and the free adsorbate, and is negative for binding. A member that reacted in every start, or in effect in its lowest structure, is missing. Reactions weren't searched for and no barrier was calculated, so a member with no remark on a lower product may be only metastable too. Members can also differ in their cell, as each one's coverage shows, and unlike surfaces in their slab's thickness and in how fully they're ended."], "members": [{"member": "SiH4", "note": "0.9 per nm²; H partly bonded to the surface's Zn at 1.86 Å; the search also met a lower product of a reaction, at -2.08 eV in r²SCAN+rVV10; its class is unchecked against measurements", "r²SCAN+rVV10": -0.62, "rev-vdW-DF2": -0.49, "RPBE-D3": -0.5, "HSE06-D3": -0.64, "ωB97M-V": -0.59}, {"member": "SiHMe3", "note": "0.9 per nm²; H bonded to the surface's Zn at 1.74 Å; the search also met a lower product of a reaction, at -1.76 eV in r²SCAN+rVV10; that product may have a partly filled band, so its energy may depend more than usual on the coverage; its class is unchecked against measurements; its own record has a doubt", "r²SCAN+rVV10": -1.1, "rev-vdW-DF2": -0.95, "RPBE-D3": -1.02, "HSE06-D3": -1.17, "ωB97M-V": -1.06}, {"member": "SiMe4", "note": "0.9 per nm²; C partly bonded to the surface's Zn at 2.47 Å; its class is unchecked against measurements", "r²SCAN+rVV10": -0.85, "rev-vdW-DF2": -0.62, "RPBE-D3": -0.8, "HSE06-D3": -0.88, "ωB97M-V": -0.82}], "agreement": {"margin": 0.05, "all methods": {"on_each_member's_sign": {"agree": 3, "disagree": 0}, "on_each_pair's_order": {"agree": 3, "disagree": 0}}, "rev-vdW-DF2 against r²SCAN+rVV10": {"on_each_member's_sign": {"agree": 3, "disagree": 0}, "on_each_pair's_order": {"agree": 3, "disagree": 0}, "mean_difference": 0.17, "mean_absolute_difference_as_percent_of_the_mean_size": 19.8, "mean_absolute_difference_in_changes_between_members_as_percent_of_their_mean_size": 20.8}, "RPBE-D3 against r²SCAN+rVV10": {"on_each_member's_sign": {"agree": 3, "disagree": 0}, "on_each_pair's_order": {"agree": 3, "disagree": 0}, "mean_difference": 0.0833, "mean_absolute_difference_as_percent_of_the_mean_size": 9.7, "mean_absolute_difference_in_changes_between_members_as_percent_of_their_mean_size": 14.6}, "HSE06-D3 against r²SCAN+rVV10": {"on_each_member's_sign": {"agree": 3, "disagree": 0}, "on_each_pair's_order": {"agree": 3, "disagree": 0}, "mean_difference": -0.04, "mean_absolute_difference_as_percent_of_the_mean_size": 4.7, "mean_absolute_difference_in_changes_between_members_as_percent_of_their_mean_size": 10.4}, "ωB97M-V against r²SCAN+rVV10": {"on_each_member's_sign": {"agree": 3, "disagree": 0}, "on_each_pair's_order": {"agree": 3, "disagree": 0}, "mean_difference": 0.0333, "mean_absolute_difference_as_percent_of_the_mean_size": 3.9, "mean_absolute_difference_in_changes_between_members_as_percent_of_their_mean_size": 2.1}}}]}